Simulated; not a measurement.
{"reaction": "Ir(C2H4)Cp + CH3OH → IrH(C2H4)(CH3O)Cp", "what": "Oxidative addition in the gas: the metal inserts into the O–H bond of CH3OH.", "abbreviations": {"Cp": "cyclopentadienyl, C5H5"}, "about": "One reaction of two uncharged molecules in the gas. The first is a precursor for atomic layer or chemical vapour deposition, a fragment of one or the product of its earlier exchanges, and the other a co-reactant, etchant, by-product or radical that it may meet. Such reactions run where doses overlap, and are only analogues of those on a surface. The reaction was listed by rule, so the same pair may react faster in another way, and its molecules may never have been made. Each is taken as a monomer, though some, such as BH3 and many of Al's, dimerise. Formulas show which atoms are joined, and no multiple bonds.", "method": {"program": "PySCF 2.15.1, in Gaussian basis sets with density fitting. Elements beyond Kr have scalar-relativistic core potentials, and lighter ones no relativity.", "search": "The learned potential OrbMol-v2 searched each molecule's shapes, conformers and spins. It sought the path from random guesses with the bonds half made, and by drawing the free molecules together, and followed each saddle down on both sides. Isomers of one complex are taken to interconvert freely.", "structures": "The lowest few forms of each molecule and the lowest path's saddles were relaxed in ωB97X-D3(BJ), in def2-TZVP with def2-SVP on C and H. So were that path's intermediates, and the reactants' complex and the deepest one where the potential binds them by over 34 kJ/mol, in one whole spin. That functional also gave the harmonic vibrations (by finite differences), the dipoles, the Mayer bond orders and the Hirshfeld charges, whose free atoms are spherical, spin-restricted Hartree–Fock ones.", "energies": "Single points on those structures in def2-TZVPD, with no counterpoise correction. ωB97M-V is the main method, and each molecule has the spin that is lowest in it. Open shells are unrestricted, and so is a singlet saddle, pair's complex or molecule with a partly filled d shell, where ωB97X-D3(BJ) finds that lower. Those states were tested for stability only in that functional, from which the others start. The d⁰ molecules of Cr, Ru and Os were tested too, unless a doubt says otherwise, but are taken as open shells only where all four functionals prefer that by 8 kJ/mol or more, since exact exchange favours it. Other singlet molecules are restricted and untested. r²SCAN has no exact exchange, and usually puts barriers too low. Spin–orbit coupling is left out, but for the levels of free O, OH and halogen atoms, which are from separate first-order PBE0 runs in our DFT code.", "thermal_terms": "Ideal gases at 1 bar, of rigid rotors with unscaled harmonic vibrations, each in one conformer. The entropy of modes under about 100 cm⁻¹ is damped by Grimme's formula. All the methods share these terms.", "rates": "Transition-state theory from the free reactants over each saddle, with Eckart's tunnelling. That is in series with their meeting, as hard spheres 5 Å across, and with the products' parting, by detailed balance with such a meeting (or for a single product, with its falling apart at kT/h). They're forward rates, in the limit of high pressure, with any complex in a steady state. An error of 10 kJ/mol changes one eightfold at 300 °C. The shared entropies' error can be tenfold too, and isn't in the spread."}, "known_errors": ["Against measurements on small molecules, ωB97M-V missed three of our five marks. Its reaction enthalpies are off by 7 kJ/mol on average (8%) in 27 cases with no transition metal, which passed, and by 20 (24%) in 14 with one, which missed. Its 16 rates of abstraction are off threefold on average, which passed. Its 12 other rates are off twentyfold, and their changes between like cases by 106%, which missed. The worst are its only two of transition metals: Ti(NMe2)4 with NH3 is ten million times too slow, for no known reason, and Fe(CO)4 with H2, which changes spin, 20,000 times too fast. Its 20 activation energies are off by 7 kJ/mol (42%), which missed. In that order CCSD(T), which lacks that Ti case, is off by 6%, 16%, elevenfold, eightfold and 21%. Four more cases have no calculated rate. Nearly all the rates are of silanes and germanes, and none is of Mo, W, Ru, Rh or Ir, nor of an exchange between centres, a silylation, an addition to an oxo or a transfer of O.", "In 47 random cases with a rate, most of them small, a separate search from other random starts gave one over ten times higher in 1 (2%), by 300,000 times, and over ten times lower in 2.", "DFT refines only the potential's lowest saddle for a stage, unless that fails. "], "molecules": {"Ir(C2H4)Cp": {"spin": "singlet", "charges_e": ["Ir +0.16"], "dipole_D": 1.53, "symmetry_number": 1}, "CH3OH": {"spin": "singlet", "reacting_bonds": ["O–H 0.96 Å, order 0.98"], "charges_e": ["O -0.26"], "dipole_D": 1.78, "symmetry_number": 1}, "IrH(C2H4)(CH3O)Cp": {"spin": "singlet", "reacting_bonds": ["Ir–O 2.02 Å, order 0.69", "Ir–H 1.57 Å, order 0.85"], "charges_e": ["Ir +0.24"], "dipole_D": 3.72, "symmetry_number": 1}}, "the_parted_bond_in_the_product": "O–H 2.38 Å, order 0.00", "reaction_enthalpy_at_298_K_kJ_mol": {"ωB97M-V": -93.1, "PW6B95-D3(BJ)": -82.6, "PBE0-D3(BJ)": -88.3, "r²SCAN-D4": -108.7, "range": "26.1 kJ/mol, 28% of their mean size", "signs": "agree"}, "of_which_zero_point_kJ_mol": 5.2, "reaction_entropy_at_298_K_J_mol_K": -176.2, "ωB97M-V_reaction_free_energy_at_1_bar_kJ_mol": {"100 °C": -27.1, "200 °C": -9.2, "300 °C": 8.5, "400 °C": 26.2}, "paths": [{"whole_spin": "singlet", "tries": 208, "path": "The lowest found. A lower one may exist.", "stages": [{"saddle_between": "the reactants' complex and the product, by descents on the potential, whose saddle is like this one", "imaginary_mode_cm-1": "1265i", "enthalpy_over_the_free_reactants_at_298_K_kJ_mol": {"ωB97M-V": -9.1, "PW6B95-D3(BJ)": -3.1, "PBE0-D3(BJ)": -12.0, "r²SCAN-D4": -32.1, "range": "29.0 kJ/mol, 206% of their mean size", "signs": "agree"}, "of_which_zero_point_kJ_mol": -0.9, "entropy_at_298_K_J_mol_K": -178.6, "parting": ["O–H 1.34 Å, order 0.36"], "forming": ["Ir–O 2.12 Å, order 0.43", "Ir–H 1.64 Å, order 0.57"], "charge_on_the_first_reactants_atoms_e": 0.1, "structure_Å": "Ir 0.00 0.00 0.00; C -0.10 0.07 -2.10; H -0.75 -0.69 -2.54; H 0.89 0.13 -2.58; C -0.69 1.24 -1.53; H -1.79 1.32 -1.52; H -0.16 2.20 -1.58; C 1.99 -0.48 0.72; H 2.65 -1.18 0.20; C 1.88 0.93 0.46; H 2.46 1.49 -0.27; C 0.98 1.50 1.45; H 0.71 2.55 1.53; C 0.48 0.44 2.22; H -0.27 0.52 3.01; C 1.09 -0.80 1.78; H 0.93 -1.78 2.23; C -2.46 -1.27 1.09; H -3.43 -1.77 0.91; H -1.80 -1.99 1.60; H -2.62 -0.41 1.77; O -1.94 -0.85 -0.15; H -0.74 -1.40 -0.40"}], "lowest_complexes_found": [{"what": "the reactants' complex", "enthalpy_over_the_free_reactants_at_298_K_kJ_mol": {"ωB97M-V": -76.2, "PW6B95-D3(BJ)": -64.6, "PBE0-D3(BJ)": -66.3, "r²SCAN-D4": -69.2, "range": "11.6 kJ/mol, 17% of their mean size", "signs": "agree"}, "entropy_at_298_K_J_mol_K": -167.7, "parting": ["O–H 0.97 Å, order 0.94"], "forming": ["Ir–O 2.20 Å, order 0.30", "Ir–H 2.64 Å, order 0.00"], "charge_on_the_first_reactants_atoms_e": -0.2}]}], "rates": {"°C": [100, 200, 300, 400], "log10_rate_constant_cm3_per_molecule_and_s": {"ωB97M-V": [-14.5, -14.5, -14.5, -14.5], "PW6B95-D3(BJ)": [-15.5, -15.4, -15.2, -15.1], "PBE0-D3(BJ)": [-14.1, -14.2, -14.3, -14.3], "r²SCAN-D4": [-11.2, -12.0, -12.4, -12.7], "range": [4.3, 3.4, 2.8, 2.4]}, "ωB97M-V_log10_chance_per_collision": [-5.1, -5.2, -5.2, -5.3], "ωB97M-V_limited_at_300_°C_by": "a saddle", "ωB97M-V_tunnelling_factor_at_the_highest_saddle": [1.0, 1.0, 1.0, 1.0]}, "doubts": ["A single product has to lose its energy in collisions, so at a reactor's low pressure the rate can be far lower, or the product may fall apart in another way.", "Some of these results are doubtful; see the notes after them."], "notes_on_the_results": {"doubts": ["Its highest saddle lies below the free reactants in electronic energy, where transition-state theory overstates the rate. No barrier was sought on the way into the complex before it."]}, "run_times": ["search over shapes, conformers and spins, with the learned potential OrbMol-v2, 3 runs (6 to 23 atoms): 12 to 234 s each on 4 vCPUs (AMD EPYC).", "ωB97X-D3(BJ) relaxations and vibrations, and single points in four functionals, in PySCF, 2 runs (17 to 23 atoms): 1,036 to 2,404 s each on 8 vCPUs (AMD EPYC).", "ωB97X-D3(BJ) relaxations and vibrations, and single points in four functionals, in PySCF (6 atoms): 31 s on 4 vCPUs (AMD EPYC).", "search for a reaction's path, with the learned potential OrbMol-v2, 2 runs (23 atoms): 408 to 840 s each on 16 vCPUs (AMD EPYC, Intel Xeon).", "ωB97X-D3(BJ) saddle search and vibrations, and single points in four functionals, in PySCF (23 atoms): 1,519 s on 8 vCPUs (AMD EPYC).", "ωB97X-D3(BJ) relaxation of a complex, its vibrations, and single points in four functionals, in PySCF (23 atoms): 3,028 s on 8 vCPUs (Intel Xeon)."]}